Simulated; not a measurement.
{"formula": "NiPd2Pt2", "space_group": "I4/mmm", "property": "magnetocrystalline anisotropy and orbital moments", "method": {"name": "r²SCAN with spin–orbit coupling, in the projected form, by second variation, summed by tetrahedra", "program": "dft", "known_error": "On 20 ferromagnetic metals in our tests, given their measured structures and orders, it had the measured easy direction for 16 and the anisotropy constant within a factor of two for 10, but another order can reverse its sign. r²SCAN has no unique form for spins that can tilt. On 60 random magnets with small cells, in the DFT code but with smearing, older PAW data and coarser k-meshes, the spin–orbit part in its multicollinear form, which we trust less, differed from the projected form's by a median of 21%, and had the other sign for 6. In the projected form, second variation came within 10% of self-consistent runs for 56 of the 58 of those that had both."}, "notes": ["With so heavy an element, second variation can be a third off a self-consistent result.", "The anisotropy is for 0 K, and includes the dipolar energy. We haven't tested the orbital moments against measurements.", "The remaining notes are on the crystal's structure and ground state.", "r²SCAN can give a metal moments that are too large, or that the real one lacks, and can choose the wrong order."], "values": {"anisotropy_constant_MJ_per_m3": -1.64, "anisotropy_energy_meV_per_magnetic_atom": -0.73, "easy_plane_at_right_angles_to": "c", "direction_is_clear_of_the_k_point_error": true, "field_that_turns_it_out_of_the_plane_T": 11, "spin_magnetisation_T": 0.37, "orbital_moments_μB": {"spins along c": {"Ni": 0.027, "Pd": 0.025, "Pt": 0.087}, "spins along [110]": {"Ni": -0.009, "Pd": 0.014, "Pt": 0.123}}}, "structure": {"cell": {"a": 2.737, "c": 19.079}, "sites": [["Ni", "2a", 0, 0, 0], ["Pd", "4e", 0, 0, 0.1972], ["Pt", "4e", 0, 0, 0.4093]], "relaxed_in": "r²SCAN", "starting_structure": "a guess, made by putting other elements into another crystal's structure, and relaxing or resizing it with learned potentials"}, "ground_state": {"method": "r²SCAN", "program": "dft", "energy_above_hull_meV_per_atom": 0, "magnetic_order": "ferromagnetic"}, "notes_on_the_results": {"notes": ["Spin–orbit coupling is added to the collinear state by second variation. In r²SCAN the spin moments within atomic spheres are Ni 1.12, Pd 0.26, Pt 0.37 μB. The magnetic atoms are taken to be those of Ni.", "The spins lie in the plane at right angles to c. Along c they cost 0.73 meV per magnetic atom more, so K = −1.64 MJ/m³, to within about 0.21 from the k-points and how they are summed.", "In meV per magnetic atom, the energy along [110] less that along c is made of −0.58 from spin–orbit coupling in second variation with smearing, −0.14 from removing the smearing and −0.01 from the dipolar fields between the atoms (without a sample's shape). Half the change in each element's spin–orbit energy is Ni +0.51, Pd −0.24, Pt −0.72. That splits what two elements cause together equally between them, and would add up to the first part if second order were exact.", "Orbital moments are means over a site's atoms, projected on orthogonalised (Löwdin) atomic orbitals, in second variation, and positive where parallel to the atom's spin.", "As a magnet it has no easy axis, and so no magnetic hardness.", "The dipolar part is summed over the spin density of the run without spin–orbit coupling. It leaves out each atom's field on itself, taking an atom to be all the points that lie nearest to it.", "In its projected form, r²SCAN sees the spin density only along the direction that is being tested, so a tilt of the spins away from that direction has no exchange field.", "The finest k-mesh has 18,225 points. The directions' energies are summed on it by tetrahedra, which have no smearing but converge more slowly with the k-mesh. The density, the spin and orbital moments and the elements' shares have a Gaussian smearing of 0.1 eV. The PAW data and the cutoff, of 627 eV, are the defaults of the DFT code."]}, "run_times": {"this_property": ["r²SCAN single point (5 atoms, 675 k-points, spin-polarised): 24 s on 4 vCPUs (Intel Xeon).", "NumPy and SciPy, dipolar sum over the spin density: 3 s on 4 vCPUs (Intel Xeon).", "r²SCAN single point with force-theorem magnetic anisotropy, continued from the converged state, 2 runs (5 atoms, 675 k-points, spin-polarised): 3.5 min (5,400-point k-mesh for the non-self-consistent bands) and 8.3 min (18,225-point k-mesh for the non-self-consistent bands) on 4 vCPUs (Intel Xeon).", "Together these used 49 vCPU-minutes."]}}